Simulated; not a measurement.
{"formula": "TlRa2BiO6", "space_group": "I4/m", "property": "effective masses", "method": {"name": "r²SCAN without spin–orbit coupling or phonons, as the bare bands' conductivity masses, averaged over each edge's carriers at 300 K", "program": "The DFT code and BoltzTraP2 26.3.1", "known_error": "In our tests against HSE06 with spin–orbit coupling, r²SCAN's mean masses were 8% off for the electrons of 12 semiconductors and 13% off for the holes of nine, which were mostly too light."}, "notes": ["A carrier's mass is the harmonic mean over directions.", "The distance to the next band is the least at one k-point, among the states within 0.1 eV of the edge.", "Coordinates of k are in the reciprocal axes of the conventional cell.", "The remaining notes are on the crystal's structure and ground state.", "Nearly all the compounds of Ra from which the hull is built are copies of like elements' compounds, so a missing competing phase is likelier than usual."], "caution": "The crystal's structure or ground state is in some doubt; see the notes after the results.", "structure": {"cell": {"a": 6.111, "c": 8.788}, "sites": [["Tl", "2a", 0, 0, 0], ["Ra", "4d", 0, 0.5, 0.25], ["Bi", "2b", 0, 0, 0.5], ["O", "4e", 0, 0, 0.2605], ["O", "8h", 0.2264, 0.2868, 0]], "relaxed_in": "r²SCAN", "starting_structure": "a guess, made by putting other elements into another crystal's structure, with its cell estimated from like compounds, by learned potentials and a fit to DFT's volumes"}, "values": {"electron_mass_mₑ": 0.76, "electron_masses_by_direction_mₑ": {"in the ab plane": 0.82, "along c": 0.66}, "electron_density_of_states_mass_mₑ": 1.2, "effective_density_of_conduction_states_at_300_K_per_cm3": 3.1e+19, "conduction_bottom_at": "near k = (0, 0, 0.07)", "distance_to_the_next_conduction_band_eV": "over 5", "hole_mass_mₑ": 0.92, "hole_masses_by_direction_mₑ": {"in the ab plane": 0.85, "along c": 1.1}, "hole_density_of_states_mass_mₑ": 5.3, "effective_density_of_valence_states_at_300_K_per_cm3": 3e+20, "valence_top_at": "near k = (0, 0, 0.07)", "distance_to_the_next_valence_band_eV": 0.03}, "ground_state": {"method": "r²SCAN", "program": "dft", "energy_above_hull_meV_per_atom": 0, "magnetic_order": "none"}, "notes_on_the_results": {"notes": ["Electrons, whose edge lies at a point near k = (0, 0, 0.07): 0.82 mₑ in the ab plane and 0.66 along c, with a harmonic mean of 0.76. Their density-of-states mass, with all bands and valleys, is 1.16 mₑ. At the edge's own wavevector, the next band lies 5.55 eV higher. Among the states within 0.1 eV of the edge, that vertical distance falls to about 5.30 eV.", "The remaining notes are on the crystal's structure and ground state.", "The crystal's relaxation began in space group P-1 with 10 atoms in the primitive cell, and ended within 0.03 Å of the higher symmetry of space group I4/m.", "In r²SCAN, a gap as narrow as this crystal's is often half the real one, or less."]}, "run_times": {"this_property": ["r²SCAN single point with band energies, 5 runs (10 atoms, 5×5×5 k-mesh): from 11 s (bands at 320 k-points) to 25 s (bands at 264 k-points) on 16 vCPUs, summing to 88 s.", "r²SCAN single point with band energies (10 atoms, 5×5×5 k-mesh, bands at 2 k-points): 34 s on 4 vCPUs (Intel Xeon).", "BoltzTraP2, band interpolation and Boltzmann transport (10 atoms, 6 bands, 702 irreducible k-points): 10 s on 4 vCPUs (AMD EPYC).", "Together these used 26 vCPU-minutes."]}}